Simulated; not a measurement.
{"formula": "YAgGa3", "space_group": "I4mm", "property": "plasma frequency and Fermi velocity", "method": {"name": "r²SCAN", "program": "The DFT code and BoltzTraP2 26.3.1", "known_error": "In our tests on 28 metals, its plasma frequencies missed the measured ones by 13% in the median and were mostly too high, most of all in the magnets Fe and FeSn, at 1.7 and 2.6 times the measured."}, "notes": ["BoltzTraP2 interpolated the bands from 187 irreducible k-points. The sums over the Fermi surface are at 300 K, without spin–orbit coupling. The plasma frequency is Drude's, unscreened. All electrons are taken to have one mean free path λ, which isn't calculated. Correlations that make electrons heavier are left out."], "values": {"plasma_frequency_eV": 4.2, "rms_fermi_velocity_1e5_m_per_s": 9.42, "resistivity_times_mean_free_path_1e-16_ohm_m2": 27.1, "lowest_plasma_frequency_eV": 2.41, "highest_plasma_frequency_eV": 4.86, "resistivity_times_mean_free_path_along_best_axis_1e-16_ohm_m2": 20.6, "resistivity_times_mean_free_path_along_worst_axis_1e-16_ohm_m2": 73.9}, "structure": {"cell": {"a": 4.124, "c": 11.28}, "sites": [["Y", "2a", 0, 0, 0], ["Ag", "2a", 0, 0, 0.3694], ["Ga", "2a", 0, 0, 0.5891], ["Ga", "4b", 0, 0.5, 0.2308]], "relaxed_in": "r²SCAN", "starting_structure": "a guess, made by putting other elements into a structure that a learned potential had relaxed, and scaling its cell"}, "ground_state": {"method": "r²SCAN", "program": "dft", "energy_above_hull_meV_per_atom": 42, "magnetic_order": "none"}, "notes_on_the_results": {"notes": ["The plasma frequency is 4.86 eV in the ab plane and 2.41 along c, with a root mean square of 4.20. On their own k-mesh, these sums have 0.15 states per eV and atom at the Fermi level.", "The resistivity times λ is 20.6 × 10⁻¹⁶ Ω m² in the ab plane and 73.9 along c, with a harmonic mean of 27.1.", "The remaining notes are on the crystal's structure and ground state.", "The crystal lies 42 meV per atom above another structure of this formula, one built by analogy with a form of SmAgGa₃, in space group I-4m2."]}, "run_times": {"this_property": ["r²SCAN single point with band energies, 3 runs (5 atoms, 512 k-points): from 13 s (bands at 187 k-points) to 49 s (bands at 320 k-points) on 4 vCPUs (Intel Xeon), summing to 81 s.", "BoltzTraP2, band interpolation and Boltzmann transport, 2 runs (5 atoms): 6 s (4 bands, 187 irreducible k-points) and 7 s (3 bands, 87 irreducible k-points) on 4 vCPUs (AMD EPYC).", "Together these used 6.3 vCPU-minutes."]}}